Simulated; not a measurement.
{"formula": "Hf4IrPd3", "space_group": "Pm", "property": "Bader charges", "method": {"name": "r²SCAN, with Bader's analysis of the density", "program": "our DFT code", "known_error": "In our tests on over 100 crystals, our DFT code's and VASP's mean charges of an element differed by 0.01 e in the median, and by about 0.3 e at most, in perchlorates, where our DFT code's match a calculation with all the electrons."}, "notes": ["Sites are numbered by element in the order of the structure's list, and are given only where an element's atoms differ by 0.05 e or more.", "A Bader charge is not an oxidation state: in a salt it's usually smaller, and in an alloy it also counts how the atoms share the space.", "Our own script averages the atoms' charges, and gives any maximum of the density on a bond between two like atoms of a non-metal or metalloid to those atoms.", "Electrons between the atoms, as in an electride, count as an atom's unless the density has a maximum there.", "The values leave out spin–orbit coupling."], "structure": {"cell": {"a": 5.383, "b": 4.408, "c": 6.199, "beta": 89.51}, "sites": [["Hf", "1a", 0, 0, 0], ["Hf", "1a", 0.2292, 0, 0.4974], ["Hf", "1b", 0.5126, 0.5, 0.8587], ["Hf", "1b", 0.7089, 0.5, 0.3413], ["Ir", "1a", 0.5218, 0, 0.1288], ["Pd", "1a", 0.7103, 0, 0.6251], ["Pd", "1b", 0.0241, 0.5, 0.7105], ["Pd", "1b", 0.1941, 0.5, 0.2224]], "relaxed_in": "r²SCAN", "starting_structure": "a guess, made by putting other elements into another crystal's structure, and relaxing or resizing it with learned potentials"}, "values": {"mean_charges_e": {"Hf": 1.68, "Ir": -2.16, "Pd": -1.52}, "charges_of_unlike_sites_e": {"Pd1": -1.5, "Pd2": -1.58, "Pd3": -1.49}, "mean_basin_volumes_Å3": {"Hf": 14.0, "Ir": 25.1, "Pd": 21.9}}, "ground_state": {"method": "r²SCAN", "program": "our DFT code", "energy_above_hull_meV_per_atom": 1, "magnetic_order": "none"}, "run_times": {"this_property": ["Our DFT code, r²SCAN single point with Bader charges (8 atoms, 576 k-points): 26 s on 16 vCPUs (AMD EPYC)."]}}